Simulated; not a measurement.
{"series": "Wet etching by HF with H₃O⁺, with 3 further water molecules: Si–OSiH₃, with OH or CH₃ on the centre", "what_changes": "the number of CH₃ groups on the centre", "about": "These values are gathered from the members' own records, and the series may have further members that aren't given here. A pair of members is compared in the methods that have both. The methods disagree on it if two put it in opposite orders, each by more than any stated margin, and it's otherwise too close to tell if one is within that margin. Signs are counted likewise. A percentage is null where the mean size is within the margin. Agreement between methods doesn't show that they're right.", "quantities": [{"quantity": "the free-energy barrier at 25 °C, in kJ/mol, as the largest rise from the separate reactants, their complex or an intermediate", "methods_and_checks": ["Each cluster is a free molecule, whose name gives the bond that breaks after a dash, or as atoms 1 and 2 of its SMILES, and one step's rate isn't a film's etch rate. The functionals' values are def2-TZVPD single points by PySCF 2.15.1, in SMD water unless another continuum is named, on B3LYP-D4's structures, which a learned potential proposed, and with B3LYP-D4's vibrations. Any CCSD(T) is Psi4 1.11's DLPNO, with MP2's correction to the basis limit and ωB97M-V's solvation. The separate reactants are the cluster alone, and the etchant with its waters, each at 1 mol/L but for water, which is pure. Every method's barrier is along the path whose top is the lowest found by ωB97M-V, though it may start from a minimum beside that path, and every method's highest free energy is on that same path, which needn't be the lowest by the other methods. These calculations missed their check against measurements. ωB97M-V's barriers are 13 kJ/mol (17%) off on average for molecules in water, and order 49 of 53 clearly different pairs rightly, but its differences are about as far off as the measured ones are large. Against films' etch rates it's 27 kJ/mol (30%) off for Si, Ge and their compounds, and 44 (54%) too low for metals' oxides. It orders only 24 of 35 clear pairs of films rightly, and wrongly makes nitride faster than silica in dilute HF, and Ge slower than Si in H₂O₂.", "The etchant's parts start together, and the cost of bringing them together from a dilute bath is left out."], "members": [{"member": "Si(OH)₃–OSiH₃", "note": "Associative. Its zero leaves out the coming together of HF and H₃O⁺ from a dilute bath, whose free energy is +21 kJ/mol by ωB97M-V at 1 mol/L, from three waters round each.", "ωB97M-V": 62.5, "PBE0-D3(BJ)": 65.8, "r²SCAN-D4": 60.1, "LC-ωPBE-D3(BJ)": 67.4, "CCSD(T)": 70.0, "ωB97M-V in C-PCM": 73.5}, {"member": "Si(CH₃)₂(OH)–OSiH₃", "note": "Direct. Its zero leaves out the coming together of HF and H₃O⁺ from a dilute bath, whose free energy is +21 kJ/mol by ωB97M-V at 1 mol/L, from three waters round each.", "ωB97M-V": 81.5, "PBE0-D3(BJ)": 87.9, "r²SCAN-D4": 85.6, "LC-ωPBE-D3(BJ)": 84.9, "ωB97M-V in C-PCM": 80.8}, {"member": "Si(CH₃)₃–OSiH₃", "note": "Direct. Its zero leaves out the coming together of HF and H₃O⁺ from a dilute bath, whose free energy is +21 kJ/mol by ωB97M-V at 1 mol/L, from three waters round each.", "ωB97M-V": 79.5, "PBE0-D3(BJ)": 86.4, "r²SCAN-D4": 85.5, "LC-ωPBE-D3(BJ)": 83.8, "CCSD(T)": 87.6, "ωB97M-V in C-PCM": 80.7}], "agreement": {"margin": 4.0, "all methods": {"on_each_member's_sign": {"agree": 3, "disagree": 0}, "on_each_pair's_order": {"agree": 2, "disagree": 0, "too_close_to_tell": 1}}, "PBE0-D3(BJ) against ωB97M-V": {"on_each_member's_sign": {"agree": 3, "disagree": 0}, "on_each_pair's_order": {"agree": 2, "disagree": 0, "too_close_to_tell": 1}, "mean_difference": 5.53, "mean_absolute_difference_as_percent_of_the_mean_size": 7.4, "mean_absolute_difference_in_changes_between_members_as_percent_of_their_mean_size": 18.9}, "r²SCAN-D4 against ωB97M-V": {"on_each_member's_sign": {"agree": 3, "disagree": 0}, "on_each_pair's_order": {"agree": 2, "disagree": 0, "too_close_to_tell": 1}, "mean_difference": 2.57, "mean_absolute_difference_as_percent_of_the_mean_size": 5.6, "mean_absolute_difference_in_changes_between_members_as_percent_of_their_mean_size": 44.2}, "LC-ωPBE-D3(BJ) against ωB97M-V": {"on_each_member's_sign": {"agree": 3, "disagree": 0}, "on_each_pair's_order": {"agree": 2, "disagree": 0, "too_close_to_tell": 1}, "mean_difference": 4.2, "mean_absolute_difference_as_percent_of_the_mean_size": 5.6, "mean_absolute_difference_in_changes_between_members_as_percent_of_their_mean_size": 7.9}, "ωB97M-V in C-PCM against ωB97M-V": {"on_each_member's_sign": {"agree": 3, "disagree": 0}, "on_each_pair's_order": {"agree": 2, "disagree": 0, "too_close_to_tell": 1}, "mean_difference": 3.83, "mean_absolute_difference_as_percent_of_the_mean_size": 5.8, "mean_absolute_difference_in_changes_between_members_as_percent_of_their_mean_size": 61.6}, "CCSD(T) against ωB97M-V": {"on_each_member's_sign": {"agree": 2, "disagree": 0}, "on_each_pair's_order": {"agree": 1, "disagree": 0}, "mean_difference": 7.8, "mean_absolute_difference_as_percent_of_the_mean_size": 11.0, "mean_absolute_difference_in_changes_between_members_as_percent_of_their_mean_size": 3.5}}}, {"quantity": "the path's highest free energy above the separate reactants at 25 °C, in kJ/mol", "methods_and_checks": ["Each cluster is a free molecule, whose name gives the bond that breaks after a dash, or as atoms 1 and 2 of its SMILES, and one step's rate isn't a film's etch rate. The functionals' values are def2-TZVPD single points by PySCF 2.15.1, in SMD water unless another continuum is named, on B3LYP-D4's structures, which a learned potential proposed, and with B3LYP-D4's vibrations. Any CCSD(T) is Psi4 1.11's DLPNO, with MP2's correction to the basis limit and ωB97M-V's solvation. The separate reactants are the cluster alone, and the etchant with its waters, each at 1 mol/L but for water, which is pure. Every method's barrier is along the path whose top is the lowest found by ωB97M-V, though it may start from a minimum beside that path, and every method's highest free energy is on that same path, which needn't be the lowest by the other methods. These calculations missed their check against measurements. ωB97M-V's barriers are 13 kJ/mol (17%) off on average for molecules in water, and order 49 of 53 clearly different pairs rightly, but its differences are about as far off as the measured ones are large. Against films' etch rates it's 27 kJ/mol (30%) off for Si, Ge and their compounds, and 44 (54%) too low for metals' oxides. It orders only 24 of 35 clear pairs of films rightly, and wrongly makes nitride faster than silica in dilute HF, and Ge slower than Si in H₂O₂.", "The etchant's parts start together, and the cost of bringing them together from a dilute bath is left out."], "members": [{"member": "Si(OH)₃–OSiH₃", "ωB97M-V": 62.5, "PBE0-D3(BJ)": 65.8, "r²SCAN-D4": 60.1, "LC-ωPBE-D3(BJ)": 67.4, "CCSD(T)": 70.0, "ωB97M-V in C-PCM": 73.5}, {"member": "Si(CH₃)₂(OH)–OSiH₃", "ωB97M-V": 81.5, "PBE0-D3(BJ)": 87.9, "r²SCAN-D4": 85.6, "LC-ωPBE-D3(BJ)": 84.9, "ωB97M-V in C-PCM": 80.8}, {"member": "Si(CH₃)₃–OSiH₃", "ωB97M-V": 79.5, "PBE0-D3(BJ)": 86.4, "r²SCAN-D4": 85.5, "LC-ωPBE-D3(BJ)": 83.8, "CCSD(T)": 87.6, "ωB97M-V in C-PCM": 80.7}], "agreement": {"margin": 4.0, "all methods": {"on_each_member's_sign": {"agree": 3, "disagree": 0}, "on_each_pair's_order": {"agree": 2, "disagree": 0, "too_close_to_tell": 1}}, "PBE0-D3(BJ) against ωB97M-V": {"on_each_member's_sign": {"agree": 3, "disagree": 0}, "on_each_pair's_order": {"agree": 2, "disagree": 0, "too_close_to_tell": 1}, "mean_difference": 5.53, "mean_absolute_difference_as_percent_of_the_mean_size": 7.4, "mean_absolute_difference_in_changes_between_members_as_percent_of_their_mean_size": 18.9}, "r²SCAN-D4 against ωB97M-V": {"on_each_member's_sign": {"agree": 3, "disagree": 0}, "on_each_pair's_order": {"agree": 2, "disagree": 0, "too_close_to_tell": 1}, "mean_difference": 2.57, "mean_absolute_difference_as_percent_of_the_mean_size": 5.6, "mean_absolute_difference_in_changes_between_members_as_percent_of_their_mean_size": 44.2}, "LC-ωPBE-D3(BJ) against ωB97M-V": {"on_each_member's_sign": {"agree": 3, "disagree": 0}, "on_each_pair's_order": {"agree": 2, "disagree": 0, "too_close_to_tell": 1}, "mean_difference": 4.2, "mean_absolute_difference_as_percent_of_the_mean_size": 5.6, "mean_absolute_difference_in_changes_between_members_as_percent_of_their_mean_size": 7.9}, "ωB97M-V in C-PCM against ωB97M-V": {"on_each_member's_sign": {"agree": 3, "disagree": 0}, "on_each_pair's_order": {"agree": 2, "disagree": 0, "too_close_to_tell": 1}, "mean_difference": 3.83, "mean_absolute_difference_as_percent_of_the_mean_size": 5.8, "mean_absolute_difference_in_changes_between_members_as_percent_of_their_mean_size": 61.6}, "CCSD(T) against ωB97M-V": {"on_each_member's_sign": {"agree": 2, "disagree": 0}, "on_each_pair's_order": {"agree": 1, "disagree": 0}, "mean_difference": 7.8, "mean_absolute_difference_as_percent_of_the_mean_size": 11.0, "mean_absolute_difference_in_changes_between_members_as_percent_of_their_mean_size": 3.5}}}]}